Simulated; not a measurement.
{"property": "nucleation of a metal on a surface: a small cluster, flat against heaped", "metal": "Zn", "atoms": 5, "substrate": "Mo(110)", "series": ["Zn clusters on Mo(110), by the number of atoms", "Clusters of 5 atoms on Mo(110), by the metal", "Clusters of 5 Zn atoms, by the substrate"], "slab": "The slab was cut from the bulk crystal, and its lowest 48 atoms are held. Its cell has 96 atoms.", "method": "Plane-wave PAW DFT, with a dipole correction, a 3×3 k-mesh and 0.15 eV of Gaussian smearing, from which the energies are extrapolated to none. r²SCAN+rVV10 (cutoff 450 eV) chose the structures. RPBE (420 eV) and PBEsol (420 eV) relaxed those again wherever they give a value, with no wider search. Each of these has its own lattice constant. In the DFT code each final energy had a search for lower electronic states with collinear spins, which doesn't try every magnetic order. There is no spin–orbit, zero-point or thermal term, and no vibrations were calculated. The free atom is in each method's lowest state, which needn't be the real atom's.", "search": "The learned potentials PET-MAD-S v1.6.0 and PET-OMat-S v1.0.0 (with D3) relaxed 200 random, grown and altered starts, and any that split or came within 4.3 Å of its periodic image was dropped. r²SCAN+rVV10 at 450 eV on a 2×2 k-mesh shifted off Γ began to relax 20 of their low structures, and went on with 8, of which 3 had the full settings. A potential also chose some of the relaxations' steps, but every structure here ends on DFT's own forces (at most 0.06 eV/Å, or 0.08 in the other relaxed methods).", "definitions": "A cluster is heaped if an atom sits on top of others, or stands over 1.2 Å above one and clearly further from the slab, so an upright one counts. Any other is called flat, and can be tilted, puckered or even three-dimensional. Either may be a saddle. One under which a bond of the slab has parted counts apart, as reacted. Reactions, alloying and defects weren't searched for. But for their difference, the energies are of the lower of flat and heaped, and a positive binding is a gain.", "known_errors": "This method missed our own marks against measurements. In r²SCAN+rVV10, dimers' binding on metals had a median error of 47% (0.09 eV; always guessing the measured median gives 34%), too strong in 6 of 14, with the right sign in 10 of 11 changes over 0.1 eV. Lone atoms' binding, nearly all on metals, had a median error of 26% (0.53 eV; always guessing the measured median gives 15%), too strong in 21 of 26, with the right sign in 48 of 62 changes over 0.1 eV. Whether the flat cluster of six is the lower gave the observed wetting in 50 of 59 pairs, and wrongly said 'wets' in 9 and 'does not wet' in 0, while guessing that metals alone are wetted gets 50. No nitride, silica or passivated face was among these. A search of twice the effort from another seed, on 25 random pairs of this sort, ended over 0.1 eV lower for 8 of 129 structures and as much higher for 1 (by at most 1.2 eV, or 11% of that one's binding against free atoms). It found 6 forms that the first hadn't, and missed 3. With a denser mesh (and a metal one layer thicker) or a wider sheet, the binding per atom of 12 clusters of four against free atoms moved by at most 0.09 eV (2%). Heaped less flat moved by at most 0.11 eV (10% of its mean size), but for one case whose new search missed the lowest heap, by 2.0 eV.", "energies_eV": {"heaped less flat, for the whole cluster (positive if flat is lower)": {"r²SCAN+rVV10": 0.99, "RPBE": 0.78, "PBEsol": 0.94}, "binding per atom, against lone adatoms": {"r²SCAN+rVV10": 0.24, "RPBE": 0.12, "PBEsol": 0.22}, "binding of the last atom, against a lone adatom": {"r²SCAN+rVV10": 0.4, "RPBE": 0.19, "PBEsol": 0.36}, "energy per atom over the bulk metal": {"r²SCAN+rVV10": -0.47, "RPBE": -0.51, "PBEsol": -0.46}, "binding per atom, against free atoms": {"r²SCAN+rVV10": 2.15, "RPBE": 1.26, "PBEsol": 2.05}, "binding against two clusters, of 3 and 2 atoms": {"r²SCAN+rVV10": 0.48, "RPBE": 0.27, "PBEsol": 0.44}}, "agreement_on_the_sign": {"heaped less flat, for the whole cluster (positive if flat is lower)": "all 3 methods agree", "binding per atom, against lone adatoms": "all 3 methods agree"}, "structures_in_r²SCAN+rVV10": {"surface_cell_ang": [[10.89, -7.7], [7.26, 10.27]], "flat": {"shape": "planar", "raised_atoms": 0, "distances_between_neighbours_ang": [2.62, 2.63, 2.68, 2.68, 2.71, 3.04, 3.16], "each_atom's_nearest_in_the_slab_ang": ["Mo 2.56, Mo 2.63, Mo 2.88", "Mo 2.62, Mo 2.63, Mo 2.91", "Mo 2.57, Mo 2.61", "Mo 2.59, Mo 2.61, Mo 2.95, Mo 2.97", "Mo 2.58, Mo 2.59, Mo 2.93"], "heights_over_the_clean_slab's_highest_atom_but_H_ang": [2.03, 2.05, 2.05, 2.02, 2.02], "largest_move_of_a_slab_atom_but_H_ang": 0.12, "bader_charge_e": -0.61, "atoms'_Hirshfeld_moments_muB": [0.0, 0.0, 0.0, 0.0, 0.0], "moment_of_the_cell_muB": 0.0, "work_function_eV": 4.48, "binding_within_the_cluster_lifted_off_and_frozen_eV": 0.87, "binding_of_that_frozen_cluster_to_the_slab_eV": 9.88, "distance_to_its_periodic_image_ang": 8.2, "atoms_from_its_middle_ang": ["Zn -2.79 -1.04 0.00", "Zn -0.16 -1.06 0.01", "Zn -1.09 1.49 0.02", "Zn 1.58 1.57 -0.01", "Zn 2.46 -0.96 -0.01"], "nearest_slab_atoms_ang": ["Mo -2.05 0.30 -2.05", "Mo 3.45 0.37 -1.99", "Mo 1.52 -2.35 -1.98", "Mo 0.68 0.29 -2.08", "Mo 2.53 2.92 -2.04", "Mo -0.18 2.93 -1.96", "Mo -1.20 -2.36 -2.00", "Mo -3.91 -2.29 -2.02", "Mo 4.25 -2.24 -1.95", "Mo -2.91 2.86 -1.97", "Mo -4.77 0.28 -1.99"]}, "heaped": {"shape": "three-dimensional", "raised_atoms": 1, "distances_between_neighbours_ang": [2.46, 2.46, 2.63, 2.63, 2.68, 2.68, 2.68, 2.68], "each_atom's_nearest_in_the_slab_ang": ["Mo 2.61, Mo 2.61, Mo 2.98", "Mo 2.56, Mo 2.71, Mo 2.94, Mo 2.94", "Mo 2.61, Mo 2.61, Mo 2.98", "Mo 3.83", "Mo 2.56, Mo 2.71, Mo 2.94, Mo 2.94"], "heights_over_the_clean_slab's_highest_atom_but_H_ang": [2.11, 2.02, 2.11, 3.77, 2.02], "largest_move_of_a_slab_atom_but_H_ang": 0.11, "bader_charge_e": -0.5, "atoms'_Hirshfeld_moments_muB": [0.0, 0.0, 0.0, 0.0, 0.0], "moment_of_the_cell_muB": 0.0, "work_function_eV": 4.56, "binding_within_the_cluster_lifted_off_and_frozen_eV": 1.15, "binding_of_that_frozen_cluster_to_the_slab_eV": 8.61, "distance_to_its_periodic_image_ang": 9.1, "atoms_from_its_middle_ang": ["Zn 1.67 -1.18 -0.30", "Zn -1.00 -1.42 -0.39", "Zn -1.67 1.18 -0.30", "Zn 0.00 0.00 1.36", "Zn 1.00 1.42 -0.39"], "nearest_slab_atoms_ang": ["Mo 1.87 2.64 -2.47", "Mo -1.87 -2.64 -2.47", "Mo -2.75 -0.07 -2.32", "Mo 0.85 -2.62 -2.32", "Mo -0.85 2.62 -2.32", "Mo 2.75 0.07 -2.32", "Mo 0.00 0.00 -2.47", "Mo -3.57 2.53 -2.32", "Mo 3.57 -2.53 -2.32"]}}, "lone_adatom": {"binding_against_the_free_atom_eV": {"r²SCAN+rVV10": 1.91, "RPBE": 1.13, "PBEsol": 1.82}, "in_r²SCAN+rVV10": {"each_atom's_nearest_in_the_slab_ang": ["Mo 2.58, Mo 2.58, Mo 2.93, Mo 2.96"], "heights_over_the_clean_slab's_highest_atom_but_H_ang": [1.99], "largest_move_of_a_slab_atom_but_H_ang": 0.05, "bader_charge_e": -0.1, "atoms'_Hirshfeld_moments_muB": [0.0], "moment_of_the_cell_muB": 0.0, "work_function_eV": 4.63}}, "free_atom's_unpaired_electrons": {"r²SCAN+rVV10": 0.0, "RPBE": 0.0, "PBEsol": 0.0}, "bulk_metal_cohesive_energy_eV": {"r²SCAN+rVV10": 1.69, "RPBE": 0.74, "PBEsol": 1.58}, "clean_slab_in_r²SCAN+rVV10": {"work_function_eV": 4.75}, "other_runs": "Those of the lone adatom, the clean slab and the other references are in this pair's record of two atoms, and each smaller cluster's in its own.", "run_times": ["search for a cluster's structures on the learned potential PET-MAD-S v1.6.0 (101 atoms): 407 s on 8 vCPUs (AMD EPYC).", "search for a cluster's structures on the learned potential PET-OMat-S v1.0.0 (101 atoms): 186 s on 8 vCPUs (Intel Xeon).", "r²SCAN+rVV10 points of a first look at a cluster (first steps chosen on PET-MAD-S v1.6.0, corrected to them), in the DFT code, 8 runs (101 atoms): 19 to 28 s each on one H100.", "r²SCAN+rVV10 points of a first look at a cluster (first steps chosen on PET-OMat-S v1.0.0, corrected to them), in the DFT code, 12 runs (101 atoms): 16 to 27 s each on one H100.", "r²SCAN+rVV10 points that relax a cluster (first steps chosen on PET-MAD-S v1.6.0, corrected to them), in the DFT code, 4 runs (101 atoms): 16 to 17 s each on one H100.", "r²SCAN+rVV10 points that relax a cluster (first steps chosen on PET-OMat-S v1.0.0, corrected to them), in the DFT code (101 atoms): 35 s on one H100.", "r²SCAN+rVV10 points that relax a cluster, with the search for lower states (first steps chosen on PET-OMat-S v1.0.0, corrected to them), in the DFT code, 2 runs (101 atoms): 49 to 58 s each on one H100.", "r²SCAN+rVV10 points that relax a cluster, with the search for lower states (first steps chosen on PET-MAD-S v1.6.0, corrected to them), in the DFT code (101 atoms): 56 s on one H100.", "RPBE points that relax a cluster, with the search for lower states (first steps chosen on PET-OMat-S v1.0.0, corrected to them), in the DFT code (101 atoms): 36 s on one H100.", "PBEsol points that relax a cluster, with the search for lower states (first steps chosen on PET-OMat-S v1.0.0, corrected to them), in the DFT code (101 atoms): 31 s on one H100.", "r²SCAN+rVV10 single points of a cluster lifted off its slab, with the search for lower states, in the DFT code, 2 runs (5 atoms): 9 to 10 s each on one H100.", "RPBE points that relax a cluster, with the search for lower states (first steps chosen on PET-MAD-S v1.6.0, corrected to them), in the DFT code (101 atoms): 30 s on one H100.", "PBEsol points that relax a cluster, with the search for lower states (first steps chosen on PET-MAD-S v1.6.0, corrected to them), in the DFT code (101 atoms): 39 s on one H100."]}